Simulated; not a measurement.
{"property": "how strain changes a point defect's energies", "host": "zinc-blende CdTe", "formula": "CdTe", "defect": "Ti on a site of Cd", "symbol": "Ti_Cd", "method": "Plane-wave PAW DFT, in a supercell of 256 sites with one k-point away from Γ, Gaussian smearing of 0.01 eV and no symmetry, at 0 K and without vibrations, dispersion or spin–orbit coupling. Each charge starts from its own lowest site, structure and spin, which a search of many sites, rebonded shapes and random moves had found in r²SCAN and HSE06, without strain. HSE06 relaxed the atoms to 0.005 eV/Å without strain, and to 0.01 at each strain of the series. DD-r²SCAN and r²SCAN each moved the atoms again, without strain. Each method has its own lattice and elastic constants, and its cutoff's middle is 390 eV in HSE06, 450 eV in DD-r²SCAN and 450 eV in r²SCAN. DD-r²SCAN is a dielectric-dependent global hybrid on r²SCAN, whose 13.3% of exact exchange is the inverse of r²SCAN's optical permittivity. Each relaxed cell was searched for lower electronic states, with an open shell's net spin held. A strained one starts from the unstrained structure and magnetic order, so another form may come lower under strain. Dipoles come from the stress less the perfect supercell's, averaged over the defect's own symmetry. Charged formation energies have Kumagai and Oba's correction, with r²SCAN's static permittivity and its slope in the strain. Their dipoles take the band edge's own slope, in place of the program's estimated offset.", "known_error": "Against measurements, and as a share of their mean size, HSE06 missed the volumes of 12 dopants in Si, Ge, GaAs and diamond by 20% on average, the pressure shifts of 16 levels in Si, Ge, GaAs and InP by 19%, and the traceless dipoles of 6 defects in Si and diamond by 26%, with every clear sign right. Most of those levels' shifts are largely the band's own. No other host was checked, and so no oxide or nitride.", "definitions": "Strain and stress are positive in tension. The conventional cell's a lies along x and its b in the plane of x and y, and tensors are listed as xx, yy, zz, yz, xz and xy. The elastic dipole is minus the formation energy's slope in the strain, with the atoms' chemical potentials fixed. The relaxation volume is that energy's slope in the pressure, where 1 Å³ is 6.24 meV/GPa. It's the crystal's change of volume at a fixed number of sites. An atom's listed neighbours are only its nearest, and may leave out bonds that are over about a tenth longer. A charged defect's values depend on where its electrons go, and have the Fermi level tied to the valence band's top unless they name the conduction band. Where a strain splits either edge, dipoles and slopes take its mean, while the series takes the highest valence state and the lowest conduction one. Under biaxial strain the crystal is a film on the named plane with a free face, and under uniaxial stress a bar along the named direction with free sides, both by linear elasticity. Planes or directions that are alike in HSE06 are listed apart where another method tells them apart. They may be alike only by chance. Otherwise that method's state has less symmetry, or a slight distortion was averaged away in HSE06, and then which of them is singled out is arbitrary. Slopes are for the printed orientation under each equivalent plane or direction. The series takes at each sign the one that lowers the energy most, as if the defect could turn. Each charge is oriented and turned by itself, so the difference of two charges' printed slopes needn't be a level's.", "notes": [], "host_crystal": {"space_group": "F-43m", "a_b_c_Å": {"HSE06": [6.564, 6.564, 6.564], "DD-r²SCAN": [6.542, 6.542, 6.542], "r²SCAN": [6.557, 6.557, 6.557]}, "volume_per_atom_Å3": {"HSE06": 35.35, "DD-r²SCAN": 34.99, "r²SCAN": 35.25}, "bulk_modulus_GPa": {"HSE06": 40, "DD-r²SCAN": 42, "r²SCAN": 40}, "elastic_constants_in_HSE06_GPa": {"C11": 52, "C12": 33, "C44": 20}, "band_gap_eV": {"HSE06": 1.5, "DD-r²SCAN": 1.83, "r²SCAN": 1.17}, "gap_under_pressure_meV_per_GPa": {"HSE06": 86.0, "DD-r²SCAN": 83.7, "r²SCAN": 79.7}, "dipole_to_add_per_unit_charge_for_the_conduction_band_in_HSE06_eV": [3.4, 3.4, 3.4, 0.0, 0.0, 0.0]}, "states": [{"charge": 1, "net_spin_μB": 1, "structure_in_HSE06": {"point_group_within_0.04_Å": "-42m", "in_words": "One Ti has 4 Te at 2.73 Å, and lies on a site of Cd, which in the perfect crystal has 4 neighbours at a mean 2.84 Å. The largest moments, in μB, are 1.00 on Ti.", "nearest_atoms_Å": ["Ti 0.00 0.00 0.00", "Te -1.56 -1.56 -1.60", "Te 1.56 1.56 -1.60", "Te 1.56 -1.56 1.60", "Te -1.56 1.56 1.60"]}, "Bader_charges_and_volumes_in_HSE06": "Ti +1.51 e and 14.7 Å³; the perfect host's Cd +0.63 e and 24.9 Å³; the perfect host's Te -0.63 e and 45.7 Å³", "elastic_dipole_eV": {"HSE06": [-0.3, -0.3, 0.3, 0.0, 0.0, 0.0], "DD-r²SCAN": [0.4, -0.2, -0.2, 0.0, 0.0, 0.0], "r²SCAN": [-0.4, -0.4, 0.1, 0.0, 0.0, 0.0]}, "relaxation_volume_Å3": {"HSE06": -0.3, "DD-r²SCAN": 0.0, "r²SCAN": -0.8}, "relaxation_volume_with_the_Fermi_level_at_the_conduction_band_Å3": {"HSE06": 13.5, "DD-r²SCAN": 13.4, "r²SCAN": 12.0}, "slopes_of_the_formation_energy": {"meV_per_%_of_biaxial_strain": {"(0 0 1)": {"HSE06": 9, "DD-r²SCAN": -4, "r²SCAN": 9}, "(0 1 0)": {"HSE06": -3, "DD-r²SCAN": -4, "r²SCAN": -3}, "(1 0 0)": {"HSE06": -3, "DD-r²SCAN": 9, "r²SCAN": -3}}, "meV_per_%_of_strain_under_uniaxial_stress": {"[1 1 0], [1 -1 0]": {"HSE06": 4, "DD-r²SCAN": -2, "r²SCAN": 4}, "[1 0 -1], [1 0 1]": {"HSE06": -2, "DD-r²SCAN": -2, "r²SCAN": -1}, "[0 1 1], [0 1 -1]": {"HSE06": -2, "DD-r²SCAN": 4, "r²SCAN": -1}}}}, {"charge": 0, "net_spin_μB": 2, "structure_in_HSE06": {"point_group_within_0.04_Å": "-43m", "in_words": "One Ti has 4 Te at 2.82 Å, and lies on a site of Cd, which in the perfect crystal has 4 neighbours at a mean 2.84 Å. The largest moments, in μB, are 1.79 on Ti.", "nearest_atoms_Å": ["Ti 0.00 0.00 0.00", "Te -1.63 -1.63 -1.63", "Te 1.63 1.63 -1.63", "Te 1.63 -1.63 1.63", "Te -1.63 1.63 1.63"]}, "Bader_charges_and_volumes_in_HSE06": "Ti +1.28 e and 17.1 Å³", "elastic_dipole_eV": {"HSE06": [-0.3, -0.3, -0.3, 0.0, 0.0, 0.0], "DD-r²SCAN": [-0.2, -0.2, -0.2, 0.0, 0.0, 0.0], "r²SCAN": [-0.6, -0.6, -0.6, 0.0, 0.0, 0.0]}, "relaxation_volume_Å3": {"HSE06": -1.2, "DD-r²SCAN": -0.9, "r²SCAN": -2.6}, "slopes_of_the_formation_energy": {"meV_per_%_of_biaxial_strain": {"(0 0 1), (0 1 0), (1 0 0)": {"HSE06": 2, "DD-r²SCAN": 2, "r²SCAN": 4}}, "meV_per_%_of_strain_under_uniaxial_stress": {"[1 1 0], [1 -1 0], [1 0 -1], [0 1 1], [0 1 -1], [1 0 1]": {"HSE06": 1, "DD-r²SCAN": 1, "r²SCAN": 2}}}}], "levels": [{"transition": "(+1/0)", "above_the_valence_band_eV": {"HSE06": 0.73, "DD-r²SCAN": 0.8, "r²SCAN": 0.67}, "growth_of_its_distance_from_the_valence_band_meV_per_GPa": {"HSE06": -6, "DD-r²SCAN": -5, "r²SCAN": -11}, "growth_of_its_distance_from_the_conduction_band_meV_per_GPa": {"HSE06": 92, "DD-r²SCAN": 89, "r²SCAN": 91}}], "agreement_of_the_methods": "Each of the defect's volumes and slopes has 3 methods. Of the 7 that aren't close to zero, they differ on the sign of 2 (the biaxial slope for the charge +1 on (0 0 1) and the biaxial slope for the charge +1 on (1 0 0)), and their range is a median 65% of the largest size. They agree on the order of the charges' volumes.", "series_in_HSE06": {"hydrostatic_pressure": {"volume_change_%": [-1.5, 0.0, 1.5], "pressure_GPa": [0.61, 0.0, -0.57], "band_gap_eV": [1.552, 1.501, 1.45], "charge_+1": {"change_in_formation_energy_meV": [-1, 0, 1], "the_same_at_the_conduction_band_meV": [50, 0, -50], "mean_distance_from_Ti_to_its_4_nearest_Te_Å": [2.719, 2.73, 2.741]}, "charge_0": {"change_in_formation_energy_meV": [-5, 0, 4], "mean_distance_from_Ti_to_its_4_nearest_Te_Å": [2.805, 2.819, 2.834]}, "(+1/0)_above_the_valence_band_eV": [0.722, 0.725, 0.729]}, "biaxial_strain_on_(0 0 1)_unless_another_is_named": {"strain_%": [-2.0, -1.0, 0.0, 1.0, 2.0], "stress_GPa": [-0.88, -0.43, 0.0, 0.41, 0.79], "volume_change_per_unit_strain": 0.7, "band_gap_eV": [1.487, 1.497, 1.501, 1.427, 1.356], "rise_of_the_valence_top_beyond_its_mean_slope_meV": [56, 27, 0, 48, 92], "what_spin–orbit_coupling_would_add_to_that_rise_meV": [2, 1, 0, -23, -43], "charge_+1": {"plane": ["(0 0 1)", "(0 0 1)", null, "(0 1 0)", "(0 1 0)"], "change_in_formation_energy_meV": [33, 17, 0, 43, 79], "the_same_at_the_conduction_band_meV": [19, 13, 0, -30, -66], "mean_distance_from_Ti_to_its_4_nearest_Te_Å": [2.722, 2.726, 2.73, 2.736, 2.742]}, "charge_0": {"change_in_formation_energy_meV": [-8, -3, 0, 1, 1], "mean_distance_from_Ti_to_its_4_nearest_Te_Å": [2.806, 2.813, 2.819, 2.826, 2.834]}, "(+1/0)_above_the_valence_band_eV": [0.685, 0.706, 0.725, 0.684, 0.648]}, "uniaxial_stress_along_[1 1 0]_unless_another_is_named": {"strain_%": [-1.0, 0.0, 1.0], "stress_GPa": [-0.42, 0.0, 0.41], "volume_change_per_unit_strain": 0.35, "band_gap_eV": [1.472, 1.501, 1.464], "rise_of_the_valence_top_beyond_its_mean_slope_meV": [40, 0, 24], "what_spin–orbit_coupling_would_add_to_that_rise_meV": [-18, 0, -5], "charge_+1": {"direction": ["[1 1 0]", null, "[1 0 -1]"], "change_in_formation_energy_meV": [35, 0, 21], "the_same_at_the_conduction_band_meV": [6, 0, -15], "mean_distance_from_Ti_to_its_4_nearest_Te_Å": [2.728, 2.73, 2.733]}, "charge_0": {"change_in_formation_energy_meV": [-2, 0, 1], "mean_distance_from_Ti_to_its_4_nearest_Te_Å": [2.816, 2.819, 2.823]}, "(+1/0)_above_the_valence_band_eV": [0.689, 0.725, 0.705]}}, "run_times": ["HSE06 relaxation and search for lower states of the perfect supercell, in the DFT code (256 atoms): 171 s on one H100.", "HSE06 relaxation and search for lower states, in the DFT code, 2 runs (256 atoms): 232 to 650 s each on one H100.", "HSE06 relaxations and searches for lower states under strain of the perfect supercell, in the DFT code, 5 runs (256 atoms): 313 to 651 s each on one H100.", "HSE06 relaxations and searches for lower states under strain, in the DFT code, 2 runs (256 atoms): 1,480 to 3,784 s each on one H100.", "DD-r²SCAN relaxation and search for lower states of the perfect supercell, in the DFT code (256 atoms): 246 s on one H100.", "DD-r²SCAN relaxation and search for lower states, in the DFT code, 2 runs (256 atoms): 313 to 627 s each on one H100.", "r²SCAN relaxation and search for lower states of the perfect supercell, in the DFT code (256 atoms): 874 s on 32 vCPUs (Intel Xeon).", "r²SCAN relaxation and search for lower states, in the DFT code, 2 runs (256 atoms): 1,323 to 2,328 s each on 32 vCPUs (Intel Xeon 6975P-C)."]}